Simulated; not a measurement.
{"formula": "Mg2RhAu5", "space_group": "Pbam", "property": "Bader charges", "method": {"name": "r²SCAN, with Bader's analysis of the density", "program": "our DFT code", "known_error": "In our tests on over 100 crystals, our DFT code's and VASP's mean charges of an element differed by 0.01 e in the median, and by about 0.3 e at most, in perchlorates, where our DFT code's match a calculation with all the electrons."}, "notes": ["Sites are numbered by element in the order of the structure's list, and are given only where an element's atoms differ by 0.05 e or more.", "A Bader charge is not an oxidation state: in a salt it's usually smaller, and in an alloy it also counts how the atoms share the space.", "Our own script averages the atoms' charges, and gives any maximum of the density on a bond between two like atoms of a non-metal or metalloid to those atoms.", "Electrons between the atoms, as in an electride, count as an atom's unless the density has a maximum there.", "The values leave out spin–orbit coupling."], "structure": {"cell": {"a": 5.763, "b": 11.462, "c": 4.007}, "sites": [["Mg", "4g", 0.2365, 0.1186, 0], ["Rh", "2b", 0, 0, 0.5], ["Au", "2d", 0, 0.5, 0.5], ["Au", "4g", 0.2488, 0.8765, 0], ["Au", "4h", -0.0042, 0.2484, 0.5]], "relaxed_in": "r²SCAN", "starting_structure": "a guess, made by putting other elements into another crystal's structure, and relaxing or resizing it with learned potentials"}, "values": {"mean_charges_e": {"Mg": 1.64, "Rh": -0.46, "Au": -0.56}, "charges_of_unlike_sites_e": {"Au1": -0.6, "Au2": -0.57, "Au3": -0.54}, "mean_basin_volumes_Å3": {"Mg": 5.4, "Rh": 18.5, "Au": 20.6}}, "ground_state": {"method": "r²SCAN", "program": "our DFT code", "energy_above_hull_meV_per_atom": 0, "magnetic_order": "none"}, "run_times": {"this_property": ["Our DFT code, r²SCAN single point with Bader charges (16 atoms, 324 k-points): 18 s on 16 vCPUs (AMD EPYC)."]}}